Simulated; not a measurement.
{"series": "added HCl, on GaN(10-10), with one OH on each top Ga and one H on each top N", "what_changes": "the coverage", "about": "These values are gathered from the members' own records, and the series may have further members that aren't given here. A pair of members is compared in the methods that have both. The methods disagree on it if two put it in opposite orders, each by more than any stated margin, and it's otherwise too close to tell if one is within that margin. Signs are counted likewise. A percentage is null where the mean size is within the margin. Agreement between methods doesn't show that they're right.", "quantities": [{"quantity": "the mean energy of HCl(g) → HCl(surface, split or whole), in eV", "methods_and_checks": ["r²SCAN+rVV10, on the lowest structures that a search on learned potentials and DFT's relaxations found. A mean or a change counts from the starting surface. RPBE, rev-vdW-DF2 and HSE06 are single points on the r²SCAN+rVV10 structures and lattice, and of those only rev-vdW-DF2 has dispersion. The cell keeps the untreated lattice, so a modified layer can be strained. Energies have no zero-point, thermal or spin–orbit terms, and none is a barrier. These values haven't been checked against measurements."], "members": [{"member": "1.0 per nm², or 1/6 for each (1×1) cell of the unreconstructed face", "note": "Back bonds broken in the cell: 5 (5 of them to the starting surface's bridging OH, NHₓ or F). Added atoms that lie beneath a neighbour, other than H on N, O or a halogen: 0. Still whole: 0 of the 1 HCl. New bonds among the surface's own atoms: 1 Ga–N. Formed, and still on the surface: 1 NH₃ (1 bonded to an atom of the surface).", "r²SCAN+rVV10": -1.57, "RPBE": -0.98, "rev-vdW-DF2": -1.43, "HSE06": -1.21}, {"member": "2.0 per nm², or 1/3 for each (1×1) cell of the unreconstructed face", "note": "Back bonds broken in the cell: 6 (6 of them to the starting surface's bridging OH, NHₓ or F). Added atoms that lie beneath a neighbour, other than H on N, O or a halogen: 0. Still whole: 0 of the 2 HCl. New bonds among the surface's own atoms: 1 Ga–N. Formed, and still on the surface: 2 NH₃ (1 bonded to an atom of the surface).", "r²SCAN+rVV10": -1.54, "RPBE": -1.0, "rev-vdW-DF2": -1.4, "HSE06": -1.25}, {"member": "4.1 per nm², or 2/3 for each (1×1) cell of the unreconstructed face", "note": "Back bonds broken in the cell: 6 (6 of them to the starting surface's bridging OH, NHₓ or F). Added atoms that lie beneath a neighbour, other than H on N, O or a halogen: 0. Still whole: 0 of the 4 HCl. Formed, and still on the surface: 2 NH₄⁺.", "r²SCAN+rVV10": -1.38, "RPBE": -0.92, "rev-vdW-DF2": -1.27, "HSE06": -1.15}, {"member": "6.1 per nm², or 1 for each (1×1) cell of the unreconstructed face", "note": "Back bonds broken in the cell: 6 (6 of them to the starting surface's bridging OH, NHₓ or F). Added atoms that lie beneath a neighbour, other than H on N, O or a halogen: 0. Still whole: 0 of the 6 HCl. Formed, and still on the surface: 2 H₂O and 2 NH₄⁺.", "r²SCAN+rVV10": -1.24, "RPBE": -0.73, "rev-vdW-DF2": -1.13, "HSE06": -0.99}, {"member": "8.1 per nm², or 4/3 for each (1×1) cell of the unreconstructed face", "note": "Back bonds broken in the cell: 6 (6 of them to the starting surface's bridging OH, NHₓ or F). Added atoms that lie beneath a neighbour, other than H on N, O or a halogen: 0. Still whole: 0 of the 8 HCl. Formed, and still on the surface: 2 H₂O, 1 H₃O⁺ and 2 NH₄⁺.", "r²SCAN+rVV10": -1.16, "RPBE": -0.73, "rev-vdW-DF2": -1.07, "HSE06": -0.96}], "agreement": {"margin": 0.03, "all methods": {"on_each_member's_sign": {"agree": 5, "disagree": 0}, "on_each_pair's_order": {"agree": 8, "disagree": 0, "too_close_to_tell": 2}}, "RPBE against r²SCAN+rVV10": {"on_each_member's_sign": {"agree": 5, "disagree": 0}, "on_each_pair's_order": {"agree": 8, "disagree": 0, "too_close_to_tell": 2}, "mean_difference": 0.506, "mean_absolute_difference_as_percent_of_the_mean_size": 36.7, "mean_absolute_difference_in_changes_between_members_as_percent_of_their_mean_size": 35.7}, "rev-vdW-DF2 against r²SCAN+rVV10": {"on_each_member's_sign": {"agree": 5, "disagree": 0}, "on_each_pair's_order": {"agree": 9, "disagree": 0, "too_close_to_tell": 1}, "mean_difference": 0.118, "mean_absolute_difference_as_percent_of_the_mean_size": 8.6, "mean_absolute_difference_in_changes_between_members_as_percent_of_their_mean_size": 11.6}, "HSE06 against r²SCAN+rVV10": {"on_each_member's_sign": {"agree": 5, "disagree": 0}, "on_each_pair's_order": {"agree": 8, "disagree": 0, "too_close_to_tell": 2}, "mean_difference": 0.266, "mean_absolute_difference_as_percent_of_the_mean_size": 19.3, "mean_absolute_difference_in_changes_between_members_as_percent_of_their_mean_size": 33.9}}}, {"quantity": "the rise of the vacuum level over the slab's inside, in eV", "methods_and_checks": ["r²SCAN+rVV10, on the lowest structures that a search on learned potentials and DFT's relaxations found. A mean or a change counts from the starting surface. RPBE, rev-vdW-DF2 and HSE06 are single points on the r²SCAN+rVV10 structures and lattice, and of those only rev-vdW-DF2 has dispersion. The cell keeps the untreated lattice, so a modified layer can be strained. Energies have no zero-point, thermal or spin–orbit terms, and none is a barrier. These values haven't been checked against measurements. A rebuilt layer's shift of levels depends on the structure that its search ended in, which all the methods share. In 76 such layers a second search moved it by a mean 22% (0.24 eV) in r²SCAN+rVV10, and by up to 2 eV, with a change of sign. It moved 78 plain overlayers' shifts by a mean 4%, and seven of those by 0.05 to 0.5 eV."], "members": [{"member": "1.0 per nm², or 1/6 for each (1×1) cell of the unreconstructed face", "r²SCAN+rVV10": 0.67, "RPBE": 0.66, "rev-vdW-DF2": 0.65, "HSE06": 0.69}, {"member": "2.0 per nm², or 1/3 for each (1×1) cell of the unreconstructed face", "r²SCAN+rVV10": 0.56, "RPBE": 0.55, "rev-vdW-DF2": 0.53, "HSE06": 0.59}, {"member": "4.1 per nm², or 2/3 for each (1×1) cell of the unreconstructed face", "r²SCAN+rVV10": 0.65, "RPBE": 0.64, "rev-vdW-DF2": 0.61, "HSE06": 0.67}, {"member": "6.1 per nm², or 1 for each (1×1) cell of the unreconstructed face", "r²SCAN+rVV10": 1.54, "RPBE": 1.52, "rev-vdW-DF2": 1.47, "HSE06": 1.57}, {"member": "8.1 per nm², or 4/3 for each (1×1) cell of the unreconstructed face", "r²SCAN+rVV10": 1.23, "RPBE": 1.19, "rev-vdW-DF2": 1.16, "HSE06": 1.24}], "agreement": {"margin": 0.03, "all methods": {"on_each_member's_sign": {"agree": 5, "disagree": 0}, "on_each_pair's_order": {"agree": 9, "disagree": 0, "too_close_to_tell": 1}}, "RPBE against r²SCAN+rVV10": {"on_each_member's_sign": {"agree": 5, "disagree": 0}, "on_each_pair's_order": {"agree": 9, "disagree": 0, "too_close_to_tell": 1}, "mean_difference": -0.018, "mean_absolute_difference_as_percent_of_the_mean_size": 1.9, "mean_absolute_difference_in_changes_between_members_as_percent_of_their_mean_size": 2.8}, "rev-vdW-DF2 against r²SCAN+rVV10": {"on_each_member's_sign": {"agree": 5, "disagree": 0}, "on_each_pair's_order": {"agree": 9, "disagree": 0, "too_close_to_tell": 1}, "mean_difference": -0.046, "mean_absolute_difference_as_percent_of_the_mean_size": 4.9, "mean_absolute_difference_in_changes_between_members_as_percent_of_their_mean_size": 5.5}, "HSE06 against r²SCAN+rVV10": {"on_each_member's_sign": {"agree": 5, "disagree": 0}, "on_each_pair's_order": {"agree": 9, "disagree": 0, "too_close_to_tell": 1}, "mean_difference": 0.022, "mean_absolute_difference_as_percent_of_the_mean_size": 2.4, "mean_absolute_difference_in_changes_between_members_as_percent_of_their_mean_size": 2.0}}}, {"quantity": "the energy to take off NH₃(g), in eV", "methods_and_checks": ["r²SCAN+rVV10. Each value is one local removal from the lowest structure that a search found, with ligands from within 5 Å. What stays behind was only relaxed, so a value is an upper bound, and can jump by several eV between members with the atom that was within reach and how well its hole heals. All the methods share those structures, so their agreement doesn't make such a jump a trend in etching. None has been checked against a measurement. RPBE, rev-vdW-DF2 and HSE06 are single points on the r²SCAN+rVV10 structures and lattice, and of those only rev-vdW-DF2 has dispersion. The cell keeps the untreated lattice, so a modified layer can be strained. Energies have no zero-point, thermal or spin–orbit terms, and none is a barrier."], "members": [{"member": "1.0 per nm², or 1/6 for each (1×1) cell of the unreconstructed face", "note": "Bonds cut: 1 Ga–N. It had 3 of its 3 ligands already. With the rest in its lowest known form it would be 0.58 eV in r²SCAN+rVV10.", "r²SCAN+rVV10": 0.81, "RPBE": 0.16, "rev-vdW-DF2": 0.73, "HSE06": 0.52}, {"member": "2.0 per nm², or 1/3 for each (1×1) cell of the unreconstructed face", "note": "Bonds cut: none. It had 3 of its 3 ligands already.", "r²SCAN+rVV10": 0.78, "RPBE": 0.35, "rev-vdW-DF2": 0.73, "HSE06": 0.57}, {"member": "4.1 per nm², or 2/3 for each (1×1) cell of the unreconstructed face", "note": "Bonds cut: 1 N–H. It had 3 of its 3 ligands already.", "r²SCAN+rVV10": 1.0, "RPBE": 0.84, "rev-vdW-DF2": 0.98, "HSE06": 0.94}, {"member": "6.1 per nm², or 1 for each (1×1) cell of the unreconstructed face", "note": "Bonds cut: 1 N–H. It had 3 of its 3 ligands already.", "r²SCAN+rVV10": 1.41, "RPBE": 0.72, "rev-vdW-DF2": 1.24, "HSE06": 1.17}, {"member": "8.1 per nm², or 4/3 for each (1×1) cell of the unreconstructed face", "note": "Bonds cut: 1 N–H. It had 3 of its 3 ligands already.", "r²SCAN+rVV10": 2.0, "RPBE": 2.04, "rev-vdW-DF2": 1.97, "HSE06": 2.09}], "agreement": {"margin": 0.03, "all methods": {"on_each_member's_sign": {"agree": 5, "disagree": 0}, "on_each_pair's_order": {"agree": 8, "disagree": 1, "too_close_to_tell": 1}}, "RPBE against r²SCAN+rVV10": {"on_each_member's_sign": {"agree": 5, "disagree": 0}, "on_each_pair's_order": {"agree": 8, "disagree": 1, "too_close_to_tell": 1}, "mean_difference": -0.378, "mean_absolute_difference_as_percent_of_the_mean_size": 32.8, "mean_absolute_difference_in_changes_between_members_as_percent_of_their_mean_size": 64.1}, "rev-vdW-DF2 against r²SCAN+rVV10": {"on_each_member's_sign": {"agree": 5, "disagree": 0}, "on_each_pair's_order": {"agree": 9, "disagree": 0, "too_close_to_tell": 1}, "mean_difference": -0.07, "mean_absolute_difference_as_percent_of_the_mean_size": 5.8, "mean_absolute_difference_in_changes_between_members_as_percent_of_their_mean_size": 11.5}, "HSE06 against r²SCAN+rVV10": {"on_each_member's_sign": {"agree": 5, "disagree": 0}, "on_each_pair's_order": {"agree": 9, "disagree": 0, "too_close_to_tell": 1}, "mean_difference": -0.142, "mean_absolute_difference_as_percent_of_the_mean_size": 14.8, "mean_absolute_difference_in_changes_between_members_as_percent_of_their_mean_size": 30.9}}}, {"quantity": "the energy to take off GaCl₃(g), in eV", "methods_and_checks": ["r²SCAN+rVV10. Each value is one local removal from the lowest structure that a search found, with ligands from within 5 Å. What stays behind was only relaxed, so a value is an upper bound, and can jump by several eV between members with the atom that was within reach and how well its hole heals. All the methods share those structures, so their agreement doesn't make such a jump a trend in etching. None has been checked against a measurement. RPBE, rev-vdW-DF2 and HSE06 are single points on the r²SCAN+rVV10 structures and lattice, and of those only rev-vdW-DF2 has dispersion. The cell keeps the untreated lattice, so a modified layer can be strained. Energies have no zero-point, thermal or spin–orbit terms, and none is a barrier."], "members": [{"member": "6.1 per nm², or 1 for each (1×1) cell of the unreconstructed face", "note": "Bonds cut: 3 Ga–N, 1 Ga–O and 1 Ga–Cl. It had none of its 3 ligands, and took 3 from other atoms.", "r²SCAN+rVV10": 4.79, "RPBE": 2.39, "rev-vdW-DF2": 4.17, "HSE06": 3.81}, {"member": "8.1 per nm², or 4/3 for each (1×1) cell of the unreconstructed face", "note": "Bonds cut: 1 Ga–O and 2 Ga–N. It had 1 of its 3 ligands, and took 2 from other atoms.", "r²SCAN+rVV10": 2.99, "RPBE": 1.49, "rev-vdW-DF2": 2.69, "HSE06": 2.25}], "agreement": {"margin": 0.03, "all methods": {"on_each_member's_sign": {"agree": 2, "disagree": 0}, "on_each_pair's_order": {"agree": 1, "disagree": 0}}, "RPBE against r²SCAN+rVV10": {"on_each_member's_sign": {"agree": 2, "disagree": 0}, "on_each_pair's_order": {"agree": 1, "disagree": 0}, "mean_difference": -1.95, "mean_absolute_difference_as_percent_of_the_mean_size": 50.1, "mean_absolute_difference_in_changes_between_members_as_percent_of_their_mean_size": 50.0}, "rev-vdW-DF2 against r²SCAN+rVV10": {"on_each_member's_sign": {"agree": 2, "disagree": 0}, "on_each_pair's_order": {"agree": 1, "disagree": 0}, "mean_difference": -0.46, "mean_absolute_difference_as_percent_of_the_mean_size": 11.8, "mean_absolute_difference_in_changes_between_members_as_percent_of_their_mean_size": 17.8}, "HSE06 against r²SCAN+rVV10": {"on_each_member's_sign": {"agree": 2, "disagree": 0}, "on_each_pair's_order": {"agree": 1, "disagree": 0}, "mean_difference": -0.86, "mean_absolute_difference_as_percent_of_the_mean_size": 22.1, "mean_absolute_difference_in_changes_between_members_as_percent_of_their_mean_size": 13.3}}}]}